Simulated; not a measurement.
{"series": "Local modes of Sc_Hf–Si_Hf(-2) across hosts", "what_changes": "the host", "about": "These values are gathered from the members' own records, and the series may have further members that aren't given here. A pair of members is compared in the methods that have both. The methods disagree on it if two put it in opposite orders, each by more than any stated margin, and it's otherwise too close to tell if one is within that margin. Signs are counted likewise. A percentage is null where the mean size is within the margin. Agreement between methods doesn't show that they're right.", "quantities": [{"quantity": "the harmonic wavenumber of the highest local vibrational mode of the defect's light atoms and their neighbours, in cm⁻¹", "methods_and_checks": ["Plane-wave PAW DFT in VASP, by finite displacements, in cells of 64 to 224 sites. Each method relaxes the defect itself, on one fixed lattice. A mode counts as local only outside the host's phonon bands, so a defect with none may still vibrate faster than one whose mode lies in a gap between them. Another method's value is for the mode that is highest in r²SCAN, though it may not be that method's own highest. It's r²SCAN's value times their ratio, which may be from a smaller cell or fewer k-points. A small v is a vacancy. For modes of heavier atoms, r²SCAN passed a check against 45 measured lines in semiconductors, with none in an oxide. It found no mode for one. Its harmonic values of the rest were 2.0% off on average and 9% at worst, and its changes between defects in one host were 8% off, with the right sign in 269 of the 270 that were over 3%. HSE06 was about 2% off, and PBEsol and RPBE 3 to 4% too low."], "members": [{"member": "monoclinic HfO₂", "note": "In r²SCAN it lies 10% above the host's phonon bands. The light atom with the largest share is Si (16%), which is nearest to O at 1.65 Å and O at 1.67 Å.", "r²SCAN": 902.0, "HSE06": 907.0, "PBEsol": 857.0, "RPBE": 870.0}, {"member": "polar orthorhombic HfO₂", "note": "In r²SCAN it lies 6% above the host's phonon bands, but so near them that the longest longitudinal optical waves, which the cell lacks, may reach it. The light atom with the largest share is Si (19%), which is nearest to O at 1.68 Å and O at 1.69 Å.", "r²SCAN": 831.0, "HSE06": 840.0, "PBEsol": 779.0, "RPBE": 787.0}], "agreement": {"margin": 10.0, "all methods": {"on_each_member's_sign": {"agree": 2, "disagree": 0}, "on_each_pair's_order": {"agree": 1, "disagree": 0}}, "HSE06 against r²SCAN": {"on_each_member's_sign": {"agree": 2, "disagree": 0}, "on_each_pair's_order": {"agree": 1, "disagree": 0}, "mean_difference": 7.0, "mean_absolute_difference_as_percent_of_the_mean_size": 0.8, "mean_absolute_difference_in_changes_between_members_as_percent_of_their_mean_size": 5.6}, "PBEsol against r²SCAN": {"on_each_member's_sign": {"agree": 2, "disagree": 0}, "on_each_pair's_order": {"agree": 1, "disagree": 0}, "mean_difference": -48.5, "mean_absolute_difference_as_percent_of_the_mean_size": 5.6, "mean_absolute_difference_in_changes_between_members_as_percent_of_their_mean_size": 9.9}, "RPBE against r²SCAN": {"on_each_member's_sign": {"agree": 2, "disagree": 0}, "on_each_pair's_order": {"agree": 1, "disagree": 0}, "mean_difference": -38.0, "mean_absolute_difference_as_percent_of_the_mean_size": 4.4, "mean_absolute_difference_in_changes_between_members_as_percent_of_their_mean_size": 16.9}}}]}